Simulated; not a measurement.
{"series": "Adsorption of XeF2 on Si(111)", "what_changes": "how the surface is ended", "about": "These values are gathered from the members' own records, and the series may have further members that aren't given here. A pair of members is compared in the methods that have both. The methods disagree on it if two put it in opposite orders, each by more than any stated margin, and it's otherwise too close to tell if one is within that margin. Signs are counted likewise. A percentage is null where the mean size is within the margin. Agreement between methods doesn't show that they're right.", "quantities": [{"quantity": "adsorption energy, in eV", "methods_and_checks": ["Plane-wave PAW DFT, with one adsorbate in a periodic slab's cell. A learned potential proposed the poses, r²SCAN+rVV10 relaxed the best, and the other functionals took its lowest structure, which they relaxed again on metals and left as it was elsewhere, so another form may be lower in them. Each value is for the lowest structure found in which the adsorbate stays whole, counted from the clean slab and the free adsorbate, and is negative for binding. A member that reacted in every start, or in effect in its lowest structure, is missing. Reactions weren't searched for and no barrier was calculated, so a member with no remark on a lower product may be only metastable too. Members can also differ in their cell, as each one's coverage shows, and unlike surfaces in their slab's thickness and in how fully they're ended."], "members": [{"member": "Si(111), with one CH₃ on each top Si atom", "note": "0.9 per nm²; no bond to the surface; the search also met a lower product of a reaction, at -4.73 eV in r²SCAN+rVV10; its class is unchecked against measurements; its own record has a doubt", "r²SCAN+rVV10": -0.23, "rev-vdW-DF2": -0.19, "RPBE-D3": -0.19, "HSE06-D3": -0.23}, {"member": "Si(111), with one Cl on each top Si atom", "note": "0.9 per nm²; no bond to the surface; the search also met a lower product of a reaction, at -4.89 eV in r²SCAN+rVV10; its class is unchecked against measurements", "r²SCAN+rVV10": -0.22, "rev-vdW-DF2": -0.18, "RPBE-D3": -0.16, "HSE06-D3": -0.22, "ωB97M-V": -0.23}, {"member": "Si(111), with one H on each top Si atom", "note": "0.9 per nm²; no bond to the surface; the search also met a lower product of a reaction, at -5.58 eV in r²SCAN+rVV10; its class is unchecked against measurements", "r²SCAN+rVV10": -0.21, "rev-vdW-DF2": -0.19, "RPBE-D3": -0.18, "HSE06-D3": -0.25, "ωB97M-V": -0.23}], "agreement": {"margin": 0.05, "all methods": {"on_each_member's_sign": {"agree": 3, "disagree": 0}, "on_each_pair's_order": {"agree": 0, "disagree": 0, "too_close_to_tell": 3}}, "rev-vdW-DF2 against r²SCAN+rVV10": {"on_each_member's_sign": {"agree": 3, "disagree": 0}, "on_each_pair's_order": {"agree": 0, "disagree": 0, "too_close_to_tell": 3}, "mean_difference": 0.0333, "mean_absolute_difference_as_percent_of_the_mean_size": 15.2, "mean_absolute_difference_in_changes_between_members_as_percent_of_their_mean_size": null}, "RPBE-D3 against r²SCAN+rVV10": {"on_each_member's_sign": {"agree": 3, "disagree": 0}, "on_each_pair's_order": {"agree": 0, "disagree": 0, "too_close_to_tell": 3}, "mean_difference": 0.0433, "mean_absolute_difference_as_percent_of_the_mean_size": 19.7, "mean_absolute_difference_in_changes_between_members_as_percent_of_their_mean_size": null}, "HSE06-D3 against r²SCAN+rVV10": {"on_each_member's_sign": {"agree": 3, "disagree": 0}, "on_each_pair's_order": {"agree": 0, "disagree": 0, "too_close_to_tell": 3}, "mean_difference": -0.0133, "mean_absolute_difference_as_percent_of_the_mean_size": 6.1, "mean_absolute_difference_in_changes_between_members_as_percent_of_their_mean_size": null}, "ωB97M-V against r²SCAN+rVV10": {"on_each_member's_sign": {"agree": 2, "disagree": 0}, "on_each_pair's_order": {"agree": 0, "disagree": 0, "too_close_to_tell": 1}, "mean_difference": -0.015, "mean_absolute_difference_as_percent_of_the_mean_size": 7.0, "mean_absolute_difference_in_changes_between_members_as_percent_of_their_mean_size": null}}}]}